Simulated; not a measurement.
{"material": "Im-3m Ta(110) on F-43m GaN(110)", "family": "metals on semiconductors and insulators", "design": {"substrate": "GaN F-43m", "film": "Ta", "fit": 1}, "method": "One abrupt interface between two stoichiometric slabs in vacuum, at 0 K, with the film strained to the substrate. Indices are on the axes of each space group's standard setting. Each crystal was relaxed beforehand in r²SCAN+rVV10 in VASP. The learned potential PET-MAD ranked its faces and endings, and with D3 chose the arrangement, and but for magnetic metals and some other magnets set the film's thinning and inner displacements and each slab's far face, which DFT holds as they are. r²SCAN+rVV10 in our DFT code (PAW, 480 eV, dipole correction) relaxed up to 6 Å on each side of the interface, and the same atoms of each slab alone, for up to three pairs of endings. The values are those of the pair with the highest work of separation less the cost of its two cuts, which is the potential's less what the bare slabs gain in DFT. Band edges are those of the unstrained bulk crystals in HSE06, plus any spin–orbit shift from r²SCAN in VASP, lined up by the atoms' potentials in each slab's middle, and followed to the interface along any field there.", "check_against_measurements": {"summary": "The barriers were compared with published measurements on 249 pairs, whatever face was measured and with a pair's two barriers related by its measured gap, and were 0.45 eV off for electrons and 0.53 for holes (root mean square), with the largest misses on wide gaps. Their differences between two substrates under one metal beat predicting none, though for electrons only narrowly without the gaps of over 5 eV, but those between two metals on one substrate didn't: they were 0.44 eV off against 0.38, though 70% of those measured at 0.2 eV or more had the right sign. The works were compared with those of 62 pairs, mostly from liquid drops on ceramics or glass and then raised by 28% (the median by which the solid metals' calculated surface energies exceed their liquids' measured surface tensions), and were 0.76 J/m² too high on average, most of all on nitrides, SiC and diamond, and their differences were worse than predicting none (1.04 against 0.54 J/m²). The dipole is unchecked. Where two metals' barriers were calculated to differ by 0.65 eV or more, the measured difference was typically a third of that, so a ranking of metals is the calculation's, and may not hold in real contacts. The 25 electron barriers that were calculated at 0.6 eV or less, with 1.5 eV or more for holes, were 0.5 eV too low on average. About a fifth of the library was added after this comparison: most of its magnets, ordered alloys and semimetals, every crystal of over 24 atoms, and those with Pr, Nd or a noble gas. Eleven electron barriers with those metals, seven of them Cr's, were then 0.77 eV off, or 0.43 without Cr on BN, which was 2.2 eV too low. Three more were stopped unfinished.", "properties": {"electron barrier": {"bar": "missed, with an error in a change of substrate of 0.63 eV, against a bar of 0.40 and 1.31 for predicting no change", "least_change_taken_as_resolved": "0.65 eV"}, "hole barrier": {"bar": "missed, with an error in a change of substrate of 0.80 eV, against a bar of 0.40 and 1.71 for predicting no change", "least_change_taken_as_resolved": "0.8 eV"}}, "failed": {"a barrier's change between two metals on one substrate": "an error of 0.44 eV, against a bar of 0.40 and 0.38 for predicting no change", "work of separation": "an error in a change of 1.04 J/m², against a bar of 0.45 and 0.54 for predicting no change"}}, "known_limit": "Against measurements of liquid metals on crystals with a gap, this method's works of separation did worse than predicting no change. They are those of ideal, clean faces, and can be many times the measured ones, above all on diamond, SiC and nitrides. Our DFT code often warns that a k-mesh, which is shifted off Γ, lacks the crystal's symmetry. For 107 bulk crystals with that warning, the HSE06 gaps were within 0.1 eV of VASP's. Its effect on the slabs is untested.", "warnings": ["Nothing tests how far the two crystals would react in time, or whether this interface could be grown. Other faces, endings or oxygen contents can give very different values."], "caution": "Some of these results are doubtful; see the notes after them.", "substrate": {"formula": "GaN", "space_group": "F-43m", "lattice_lengths_A": [4.497, 4.497, 4.497], "face": "(110)", "cells_in_the_ending": 1, "outer_planes_before_relaxing": "GaN, GaN at 1.6 Å", "on_the_relaxed_bare_face": "each element's outermost atom lies at a depth of 0.0 Å for N and 0.2 Å for Ga", "hse06_gap_eV": 3.0, "r2scan_rvv10_gap_without_spin_orbit_coupling_eV": 2.14, "spin_orbit_coupling_included": true, "bare_ionisation_energy_eV": 6.66, "bare_electron_affinity_eV": 3.66}, "film": {"formula": "Ta", "space_group": "Im-3m", "lattice_lengths_A": [3.294, 3.294, 3.294], "face": "(110)", "cells_in_the_ending": 1, "outer_planes_before_relaxing": "Ta, Ta at 2.3 Å", "note": "The lattice lengths are the unstrained crystal's, and the bare levels the strained film's.", "bare_work_function_eV": 5.1}, "fit": "2 cells of Ta(110) on 1 of GaN(110), with [001] along [1-10], in 14.3 Å² and 34 atoms; the film is strained by −3.5% and −3.5% in the plane and +3.8% along its normal", "values": {"electron_barrier_eV": 0.37, "hole_barrier_eV": 2.64, "work_of_separation_J_per_m2": 3.93, "shortest_distance_across_A": 2.29, "interface_dipole_eV": 1.07}, "standard_errors": {"electron_barrier_eV": 0.2, "hole_barrier_eV": 0.2, "interface_dipole_eV": 0.2}, "definitions": {"electron_barrier_eV": "The substrate's conduction edge less the Fermi level.", "hole_barrier_eV": "The Fermi level less the substrate's valence edge.", "work_of_separation_J_per_m2": "The energy to part the interface into two relaxed slabs, with the film still strained.", "shortest_distance_across_A": "The shortest distance between an atom of the substrate and one of the film.", "interface_dipole_eV": "How far joining raises the film's levels against the substrate's, from where a common vacuum level puts them.", "standard_errors": "Rough allowances for tied endings, a field in a slab, charge in r²SCAN's bands or a semimetal's gap on the k-mesh. They aren't statistical, and leave out the method's own error."}, "search": ["the learned potential PET-MAD, with D3's dispersion, relaxed 32 placings, and has a work of separation of 3.99 J/m² for this one", "GaN ends, before relaxing and in one cell of its face, in GaN, GaN at 1.6 Å"], "other_endings": [], "bonding": "shortest distance across 2.29 Å (Ta–N, the film's atom first); contacts within 1.17 times their covalent radii and 0.7 Å of both atoms' shortest: Ta–N 21.0 per nm² at 2.29–2.51 Å, Ta–Ga 28.0 per nm² at 2.64–3.02 Å", "structure": {"cell_A": [[3.18, 0.0, 0.0], [0.0, 4.497, 0.0], [0.0, 0.0, 43.2]], "symbols": "Ga N Ga N Ga N Ga N Ga N Ga N Ga N Ga N Ga N Ga N Ga N Ga N Ta Ta Ta Ta Ta Ta Ta Ta Ta Ta", "substrate_atoms": 24, "positions_from_the_learned_potential_A": [[1.59, 2.47, 7.36], [0.0, 3.36, 7.13], [0.0, 0.02, 8.69], [1.59, 1.12, 8.73], [1.59, 2.26, 10.34], [0.0, 3.38, 10.32], [0.0, 0.0, 11.91], [1.59, 1.12, 11.91], [1.59, 2.25, 13.5], [0.0, 3.37, 13.5], [3.18, 0.0, 15.09], [1.59, 1.12, 15.09], [1.59, 2.25, 16.68], [3.18, 3.37, 16.68], [0.0, 0.0, 18.27], [1.59, 1.12, 18.27], [1.59, 2.25, 19.84], [3.18, 3.36, 19.85], [3.18, 0.01, 21.39], [1.59, 1.12, 21.47], [1.59, 2.23, 23.05], [3.18, 3.36, 22.96], [3.18, 4.36, 24.56], [1.58, 1.23, 24.77], [1.58, 4.41, 36.07], [3.17, 4.41, 33.76], [1.58, 4.41, 31.33], [3.17, 4.41, 28.95], [1.58, 4.44, 26.68], [3.17, 2.16, 36.07], [1.58, 2.16, 33.76], [3.17, 2.16, 31.33], [1.59, 2.16, 28.85], [3.17, 2.18, 26.38]], "relaxed_positions_A": [[1.59, 2.47, 7.36], [0.0, 3.36, 7.13], [0.0, 0.02, 8.69], [1.59, 1.12, 8.73], [1.59, 2.26, 10.34], [0.0, 3.38, 10.32], [0.0, 0.0, 11.91], [1.59, 1.12, 11.91], [1.59, 2.25, 13.5], [0.0, 3.37, 13.5], [3.18, 0.0, 15.09], [1.59, 1.12, 15.09], [1.59, 2.25, 16.68], [3.18, 3.37, 16.68], [0.0, 0.0, 18.27], [1.59, 1.12, 18.27], [1.59, 2.24, 19.86], [3.18, 3.36, 19.84], [3.18, -0.0, 21.41], [1.59, 1.12, 21.46], [1.59, 2.22, 23.08], [3.18, 3.34, 22.95], [3.18, 4.33, 24.59], [1.59, 1.23, 24.78], [1.58, 4.45, 36.14], [3.18, 4.45, 33.84], [1.59, 4.45, 31.4], [3.18, 4.44, 29.02], [1.59, 4.46, 26.7], [3.17, 2.2, 36.14], [1.59, 2.21, 33.84], [3.18, 2.2, 31.4], [1.59, 2.2, 28.94], [3.18, 2.22, 26.45]], "largest_force_eV_per_A": 0.05}, "notes_on_the_results": {"warnings": ["The Fermi level has reached r²SCAN's own conduction band, whose carriers hold it back, so the barriers are less sure. The edges are read just behind the relaxed atoms."]}, "run_times": ["structure search with the learned potential PET-MAD and D3 (34 atoms): 86 s on 16 vCPUs (Intel Xeon).", "r²SCAN+rVV10 potentials and edges of a bulk crystal in our DFT code (2 atoms): 6 s on 16 vCPUs (AMD EPYC).", "HSE06 band edges of a bulk crystal in our DFT code (2 atoms): 4 s on 16 vCPUs (AMD EPYC).", "r²SCAN+rVV10 relaxation of a slab in our DFT code, 3 runs (10 to 34 atoms): 24 to 129 s each on 16 vCPUs (Intel Xeon).", "r²SCAN+rVV10 single point of a slab in our DFT code, 3 runs (10 to 34 atoms): 19 to 88 s each on 16 vCPUs (Intel Xeon)."]}